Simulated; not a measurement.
{"series": "Paramagnetic pairs with Mg on a site of Ga in β-Ga₂O₃, at the charge +1", "what_changes": "its partner (a small v is a vacancy)", "about": "These values are gathered from the members' own records, and the series may have further members that aren't given here. A pair of members is compared in the methods that have both. The methods disagree on it if two put it in opposite orders, each by more than any stated margin, and it's otherwise too close to tell if one is within that margin. Signs are counted likewise. A percentage is null where the mean size is within the margin. Agreement between methods doesn't show that they're right.", "quantities": [{"quantity": "the principal hyperfine coupling of ⁶⁹Ga, for the shell and along the axis where it's largest in HSE06, in MHz", "methods_and_checks": ["These are calculated by DFT in VASP, in HSE06, a dielectric-dependent PBE0, r²SCAN and PBEsol, all at HSE06's static structure, with no spin–orbit coupling. Even in the hybrids, a small isotropic part can be off by tens of per cent or more for that reason, as each record's tests on radicals show. Each cell has one k-point. For the same spin density a coupling goes as 1/S. Against measured couplings, HSE06's median error in size was 7% for nuclei other than transition-metal guests' own, which passed our check, and 39% for those, which missed it: d³ and d⁵ ions were too small, and the d⁷ and d⁸ ions of Co, Ni and Cu too large."], "members": [{"member": "Al_Ga, S = 1", "note": "on site 2 of Ga's 2 kinds (6 O at a mean 2.00 Å in the crystal) and site 2 of Ga's 2 kinds (6 O at a mean 2.00 Å in the crystal)", "HSE06": -40.8, "DD-PBE0": -40.4, "r²SCAN": -41.9, "PBEsol": -33.2}, {"member": "Cl_O, S = 1/2", "note": "on site 1 of O's 3 kinds (3 Ga at a mean 1.91 Å in the crystal) and site 2 of Ga's 2 kinds (6 O at a mean 2.00 Å in the crystal)", "HSE06": -82.5, "DD-PBE0": -82.0, "r²SCAN": -82.7, "PBEsol": -63.5}, {"member": "F_O, S = 1/2", "note": "on site 1 of O's 3 kinds (3 Ga at a mean 1.91 Å in the crystal) and site 2 of Ga's 2 kinds (6 O at a mean 2.00 Å in the crystal)", "HSE06": -80.0, "DD-PBE0": -79.5, "r²SCAN": -80.5, "PBEsol": -62.1}, {"member": "Fe_Ga, S = 3/2", "note": "on site 2 of Ga's 2 kinds (6 O at a mean 2.00 Å in the crystal) and site 2 of Ga's 2 kinds (6 O at a mean 2.00 Å in the crystal); another state is close", "HSE06": 10.3, "DD-PBE0": 10.7, "r²SCAN": 7.08, "PBEsol": 7.27}, {"member": "Ga_i, S = 1/2", "note": "on site 2 of Ga's 2 kinds (6 O at a mean 2.00 Å in the crystal); never the lowest charge", "HSE06": 2474.0, "DD-PBE0": 2491.0, "r²SCAN": 2376.0, "PBEsol": 2012.0}, {"member": "Ge_Ga, S = 1/2", "note": "on site 1 of Ga's 2 kinds (4 O at a mean 1.84 Å in the crystal) and site 2 of Ga's 2 kinds (6 O at a mean 2.00 Å in the crystal)", "HSE06": -58.4, "DD-PBE0": -58.5, "r²SCAN": -61.3, "PBEsol": -49.1}, {"member": "H_i, S = 1/2", "note": "on site 2 of Ga's 2 kinds (6 O at a mean 2.00 Å in the crystal)", "HSE06": -79.9, "DD-PBE0": -79.4, "r²SCAN": -80.6, "PBEsol": -62.4}, {"member": "Hf_Ga, S = 1/2", "note": "on site 2 of Ga's 2 kinds (6 O at a mean 2.00 Å in the crystal) and site 2 of Ga's 2 kinds (6 O at a mean 2.00 Å in the crystal)", "HSE06": -79.0, "DD-PBE0": -78.4, "r²SCAN": -78.8, "PBEsol": -59.6}, {"member": "In_Ga, S = 1", "note": "on site 2 of Ga's 2 kinds (6 O at a mean 2.00 Å in the crystal) and site 2 of Ga's 2 kinds (6 O at a mean 2.00 Å in the crystal)", "HSE06": -41.8, "DD-PBE0": -41.5, "r²SCAN": -43.0, "PBEsol": -34.1}, {"member": "Mg_Ga, S = 3/2", "note": "on site 2 of Ga's 2 kinds (6 O at a mean 2.00 Å in the crystal) and site 2 of Ga's 2 kinds (6 O at a mean 2.00 Å in the crystal)", "HSE06": -28.2, "DD-PBE0": -28.0, "r²SCAN": -29.3, "PBEsol": -23.2}, {"member": "Si_Ga, S = 1/2", "note": "on site 1 of Ga's 2 kinds (4 O at a mean 1.84 Å in the crystal) and site 2 of Ga's 2 kinds (6 O at a mean 2.00 Å in the crystal)", "HSE06": -80.0, "DD-PBE0": -79.5, "r²SCAN": -82.0, "PBEsol": -63.6}, {"member": "Sn_Ga, S = 1/2", "note": "on site 2 of Ga's 2 kinds (6 O at a mean 2.00 Å in the crystal) and site 2 of Ga's 2 kinds (6 O at a mean 2.00 Å in the crystal)", "HSE06": -78.7, "DD-PBE0": -78.3, "r²SCAN": -78.4, "PBEsol": -59.4}], "agreement": {"margin": 1.0, "all methods": {"on_each_member's_sign": {"agree": 12, "disagree": 0}, "on_each_pair's_order": {"agree": 57, "disagree": 0, "too_close_to_tell": 9}}, "DD-PBE0 against HSE06": {"on_each_member's_sign": {"agree": 12, "disagree": 0}, "on_each_pair's_order": {"agree": 58, "disagree": 0, "too_close_to_tell": 8}, "mean_difference": 1.77, "mean_absolute_difference_as_percent_of_the_mean_size": 0.7, "mean_absolute_difference_in_changes_between_members_as_percent_of_their_mean_size": 0.7}, "r²SCAN against HSE06": {"on_each_member's_sign": {"agree": 12, "disagree": 0}, "on_each_pair's_order": {"agree": 57, "disagree": 0, "too_close_to_tell": 9}, "mean_difference": -9.2, "mean_absolute_difference_as_percent_of_the_mean_size": 3.6, "mean_absolute_difference_in_changes_between_members_as_percent_of_their_mean_size": 3.8}, "PBEsol against HSE06": {"on_each_member's_sign": {"agree": 12, "disagree": 0}, "on_each_pair's_order": {"agree": 57, "disagree": 0, "too_close_to_tell": 9}, "mean_difference": -27.2, "mean_absolute_difference_as_percent_of_the_mean_size": 19.3, "mean_absolute_difference_in_changes_between_members_as_percent_of_their_mean_size": 19.2}}}, {"quantity": "the principal hyperfine coupling of ¹⁷O, for the shell and along the axis where it's largest in HSE06, in MHz", "methods_and_checks": ["These are calculated by DFT in VASP, in HSE06, a dielectric-dependent PBE0, r²SCAN and PBEsol, all at HSE06's static structure, with no spin–orbit coupling. Even in the hybrids, a small isotropic part can be off by tens of per cent or more for that reason, as each record's tests on radicals show. Each cell has one k-point. For the same spin density a coupling goes as 1/S. Against measured couplings, HSE06's median error in size was 7% for nuclei other than transition-metal guests' own, which passed our check, and 39% for those, which missed it: d³ and d⁵ ions were too small, and the d⁷ and d⁸ ions of Co, Ni and Cu too large."], "members": [{"member": "Al_Ga, S = 1", "note": "on site 2 of Ga's 2 kinds (6 O at a mean 2.00 Å in the crystal) and site 2 of Ga's 2 kinds (6 O at a mean 2.00 Å in the crystal)", "HSE06": -156.0, "DD-PBE0": -158.0, "r²SCAN": -160.0, "PBEsol": -93.5}, {"member": "Cl_O, S = 1/2", "note": "on site 1 of O's 3 kinds (3 Ga at a mean 1.91 Å in the crystal) and site 2 of Ga's 2 kinds (6 O at a mean 2.00 Å in the crystal)", "HSE06": -311.0, "DD-PBE0": -315.0, "r²SCAN": -309.0, "PBEsol": -177.0}, {"member": "F_O, S = 1/2", "note": "on site 1 of O's 3 kinds (3 Ga at a mean 1.91 Å in the crystal) and site 2 of Ga's 2 kinds (6 O at a mean 2.00 Å in the crystal)", "HSE06": -311.0, "DD-PBE0": -316.0, "r²SCAN": -311.0, "PBEsol": -178.0}, {"member": "Fe_Ga, S = 3/2", "note": "on site 2 of Ga's 2 kinds (6 O at a mean 2.00 Å in the crystal) and site 2 of Ga's 2 kinds (6 O at a mean 2.00 Å in the crystal); another state is close", "HSE06": -28.6, "DD-PBE0": -29.2, "r²SCAN": -29.4, "PBEsol": -22.6}, {"member": "Ga_i, S = 1/2", "note": "on site 2 of Ga's 2 kinds (6 O at a mean 2.00 Å in the crystal); never the lowest charge", "HSE06": -111.0, "DD-PBE0": -111.0, "r²SCAN": -111.0, "PBEsol": -100.0}, {"member": "Ge_Ga, S = 1/2", "note": "on site 1 of Ga's 2 kinds (4 O at a mean 1.84 Å in the crystal) and site 2 of Ga's 2 kinds (6 O at a mean 2.00 Å in the crystal)", "HSE06": -259.0, "DD-PBE0": -263.0, "r²SCAN": -254.0, "PBEsol": -175.0}, {"member": "H_i, S = 1/2", "note": "on site 2 of Ga's 2 kinds (6 O at a mean 2.00 Å in the crystal)", "HSE06": -312.0, "DD-PBE0": -316.0, "r²SCAN": -313.0, "PBEsol": -179.0}, {"member": "Hf_Ga, S = 1/2", "note": "on site 2 of Ga's 2 kinds (6 O at a mean 2.00 Å in the crystal) and site 2 of Ga's 2 kinds (6 O at a mean 2.00 Å in the crystal)", "HSE06": -311.0, "DD-PBE0": -315.0, "r²SCAN": -307.0, "PBEsol": -175.0}, {"member": "In_Ga, S = 1", "note": "on site 2 of Ga's 2 kinds (6 O at a mean 2.00 Å in the crystal) and site 2 of Ga's 2 kinds (6 O at a mean 2.00 Å in the crystal)", "HSE06": -156.0, "DD-PBE0": -158.0, "r²SCAN": -161.0, "PBEsol": -92.4}, {"member": "Mg_Ga, S = 3/2", "note": "on site 2 of Ga's 2 kinds (6 O at a mean 2.00 Å in the crystal) and site 2 of Ga's 2 kinds (6 O at a mean 2.00 Å in the crystal)", "HSE06": -104.0, "DD-PBE0": -105.0, "r²SCAN": -108.0, "PBEsol": -63.2}, {"member": "Si_Ga, S = 1/2", "note": "on site 1 of Ga's 2 kinds (4 O at a mean 1.84 Å in the crystal) and site 2 of Ga's 2 kinds (6 O at a mean 2.00 Å in the crystal)", "HSE06": -311.0, "DD-PBE0": -315.0, "r²SCAN": -312.0, "PBEsol": -175.0}, {"member": "Sn_Ga, S = 1/2", "note": "on site 2 of Ga's 2 kinds (6 O at a mean 2.00 Å in the crystal) and site 2 of Ga's 2 kinds (6 O at a mean 2.00 Å in the crystal)", "HSE06": -311.0, "DD-PBE0": -315.0, "r²SCAN": -307.0, "PBEsol": -175.0}], "agreement": {"margin": 1.0, "all methods": {"on_each_member's_sign": {"agree": 12, "disagree": 0}, "on_each_pair's_order": {"agree": 45, "disagree": 3, "too_close_to_tell": 18}}, "DD-PBE0 against HSE06": {"on_each_member's_sign": {"agree": 12, "disagree": 0}, "on_each_pair's_order": {"agree": 50, "disagree": 0, "too_close_to_tell": 16}, "mean_difference": -2.88, "mean_absolute_difference_as_percent_of_the_mean_size": 1.3, "mean_absolute_difference_in_changes_between_members_as_percent_of_their_mean_size": 1.6}, "r²SCAN against HSE06": {"on_each_member's_sign": {"agree": 12, "disagree": 0}, "on_each_pair's_order": {"agree": 50, "disagree": 0, "too_close_to_tell": 16}, "mean_difference": -0.0667, "mean_absolute_difference_as_percent_of_the_mean_size": 1.1, "mean_absolute_difference_in_changes_between_members_as_percent_of_their_mean_size": 3.3}, "PBEsol against HSE06": {"on_each_member's_sign": {"agree": 12, "disagree": 0}, "on_each_pair's_order": {"agree": 45, "disagree": 2, "too_close_to_tell": 19}, "mean_difference": 89.7, "mean_absolute_difference_as_percent_of_the_mean_size": 40.1, "mean_absolute_difference_in_changes_between_members_as_percent_of_their_mean_size": 50.0}}}]}